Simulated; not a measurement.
{"property": "how strain changes a point defect's energies", "host": "germanium", "formula": "Ge", "defect": "Te on a site of Ge", "symbol": "Te_Ge", "method": "Plane-wave PAW DFT, in a supercell of 256 sites with one k-point away from Γ, Gaussian smearing of 0.01 eV and no symmetry, at 0 K and without vibrations, dispersion or spin–orbit coupling. Each charge starts from its own lowest site, structure and spin, which a search of many sites, rebonded shapes and random moves had found in r²SCAN and HSE06, without strain and with an older build. HSE06 relaxed the atoms to 0.005 eV/Å without strain, and to 0.01 at each strain of the series. DD-r²SCAN and r²SCAN each moved the atoms again, without strain. Each method has its own lattice and elastic constants, and its cutoff's middle is 390 eV in HSE06, 450 eV in DD-r²SCAN and 450 eV in r²SCAN. DD-r²SCAN is a dielectric-dependent global hybrid on r²SCAN, whose 5.8% of exact exchange is the inverse of r²SCAN's optical permittivity. Each relaxed cell was searched for lower electronic states. A strained one starts from the unstrained structure and magnetic order, so another form may come lower under strain. Dipoles come from the stress less the perfect supercell's, averaged over the defect's own symmetry. Charged formation energies have Kumagai and Oba's correction, with r²SCAN's static permittivity and its slope in the strain. Their dipoles take the band edge's own slope, in place of the program's estimated offset.", "known_error": "Against measurements, and as a share of their mean size, HSE06 missed the volumes of 12 dopants in Si, Ge, GaAs and diamond by 20% on average, the pressure shifts of 16 levels in Si, Ge, GaAs and InP by 19%, and the traceless dipoles of 6 defects in Si and diamond by 26%, with every clear sign right. Most of those levels' shifts are largely the band's own. No other host was checked, and so no oxide or nitride.", "definitions": "Strain and stress are positive in tension. The conventional cell's a lies along x and its b in the plane of x and y, and tensors are listed as xx, yy, zz, yz, xz and xy. The elastic dipole is minus the formation energy's slope in the strain, with the atoms' chemical potentials fixed. The relaxation volume is that energy's slope in the pressure, where 1 Å³ is 6.24 meV/GPa. It's the crystal's change of volume at a fixed number of sites. An atom's listed neighbours are only its nearest, and may leave out bonds that are over about a tenth longer. A charged defect's values depend on where its electrons go, and have the Fermi level tied to the valence band's top unless they name the conduction band. Where a strain splits either edge, dipoles and slopes take its mean, while the series takes the highest valence state and the lowest conduction one. Germanium's gap and conduction edge are taken at L, as in the real crystal, though a method can put Γ lower. Under biaxial strain the crystal is a film on the named plane with a free face, and under uniaxial stress a bar along the named direction with free sides, both by linear elasticity.", "notes": ["In this host relaxation volumes, and the slopes that follow from them, depend on the supercell's size. In r²SCAN a larger supercell changed 9 of 13 tested states' relaxation volumes in this host by 12 to 36%."], "host_crystal": {"space_group": "Fd-3m", "a_b_c_Å": {"HSE06": [5.686, 5.686, 5.686], "DD-r²SCAN": [5.667, 5.667, 5.667], "r²SCAN": [5.676, 5.676, 5.676]}, "volume_per_atom_Å3": {"HSE06": 22.98, "DD-r²SCAN": 22.75, "r²SCAN": 22.86}, "bulk_modulus_GPa": {"HSE06": 72, "DD-r²SCAN": 74, "r²SCAN": 72}, "elastic_constants_in_HSE06_GPa": {"C11": 128, "C12": 44, "C44": 68}, "band_gap_eV": {"HSE06": 0.74, "DD-r²SCAN": 0.67, "r²SCAN": 0.43}, "gap_under_pressure_meV_per_GPa": {"HSE06": 50.6, "DD-r²SCAN": 48.3, "r²SCAN": 46.5}, "dipole_to_add_per_unit_charge_for_the_conduction_band_in_HSE06_eV": [3.7, 3.7, 3.7, 0.0, 0.0, 0.0]}, "states": [{"charge": 2, "net_spin_μB": 0, "structure_in_HSE06": {"point_group_within_0.04_Å": "-43m", "in_words": "One Te has 4 Ge at 2.72 Å, and lies on a site of Ge, which in the perfect crystal has 4 neighbours at a mean 2.46 Å.", "nearest_atoms_Å": ["Te 0.00 0.00 0.00", "Ge 1.57 -1.57 -1.57", "Ge -1.57 1.57 -1.57", "Ge -1.57 -1.57 1.57", "Ge 1.57 1.57 1.57"]}, "Bader_charges_and_volumes_in_HSE06": "Te -0.35 e and 34.9 Å³", "elastic_dipole_eV": {"HSE06": [8.2, 8.2, 8.2, 0.0, 0.0, 0.0], "DD-r²SCAN": [8.6, 8.6, 8.6, 0.0, 0.0, 0.0], "r²SCAN": [8.6, 8.6, 8.6, 0.0, 0.0, 0.0]}, "relaxation_volume_Å3": {"HSE06": 18.1, "DD-r²SCAN": 18.7, "r²SCAN": 19.2}, "relaxation_volume_with_the_Fermi_level_at_the_conduction_band_Å3": {"HSE06": 34.3, "DD-r²SCAN": 34.2, "r²SCAN": 34.1}, "slopes_of_the_formation_energy": {"meV_per_%_of_biaxial_strain": {"(0 0 1)": {"HSE06": -106, "DD-r²SCAN": -112, "r²SCAN": -112}}, "meV_per_%_of_strain_under_uniaxial_stress": {"[1 1 0]": {"HSE06": -52, "DD-r²SCAN": -55, "r²SCAN": -55}}}}], "agreement_of_the_methods": "Each of the defect's volumes and slopes has 3 methods. Of the 4 that aren't close to zero, they agree on every sign, and their range is a median 5% of the largest size.", "series_in_HSE06": {"hydrostatic_pressure": {"volume_change_%": [-1.5, 0.0, 1.5], "pressure_GPa": [1.13, 0.0, -1.04], "band_gap_eV": [0.796, 0.74, 0.686], "charge_+2": {"change_in_formation_energy_meV": [122, 0, -118], "the_same_at_the_conduction_band_meV": [233, 0, -227], "mean_distance_from_Te_to_its_4_nearest_Ge_Å": [2.703, 2.717, 2.73]}}, "biaxial_strain_on_(0 0 1)": {"strain_%": [-2.0, -1.0, 0.0, 1.0, 2.0], "stress_GPa": [-3.05, -1.47, 0.0, 1.36, 2.62], "volume_change_per_unit_strain": 1.3, "band_gap_eV": [0.715, 0.735, 0.74, 0.598, 0.45], "rise_of_the_valence_top_beyond_its_mean_slope_meV": [101, 48, 0, 91, 179], "what_spin–orbit_coupling_would_add_to_that_rise_meV": [1, 0, 0, -35, -54], "charge_+2": {"change_in_formation_energy_meV": [408, 200, 0, 76, 143], "the_same_at_the_conduction_band_meV": [357, 189, 0, -209, -438], "mean_distance_from_Te_to_its_4_nearest_Ge_Å": [2.692, 2.704, 2.717, 2.729, 2.741]}}, "uniaxial_stress_along_[1 1 0]": {"strain_%": [-1.0, 0.0, 1.0], "stress_GPa": [-1.42, 0.0, 1.35], "volume_change_per_unit_strain": 0.64, "band_gap_eV": [0.639, 0.74, 0.616], "rise_of_the_valence_top_beyond_its_mean_slope_meV": [68, 0, 44], "what_spin–orbit_coupling_would_add_to_that_rise_meV": [-27, 0, -12], "charge_+2": {"change_in_formation_energy_meV": [186, 0, 35], "the_same_at_the_conduction_band_meV": [-17, 0, -214], "mean_distance_from_Te_to_its_4_nearest_Ge_Å": [2.711, 2.717, 2.723]}}}, "run_times": ["HSE06 relaxation and search for lower states of the perfect supercell, in the DFT code (256 atoms): 84 s on one H200.", "HSE06 relaxation and search for lower states, in the DFT code (256 atoms): 89 s on one H100.", "HSE06 relaxations and searches for lower states under strain of the perfect supercell, in the DFT code, 3 runs (256 atoms): 146 to 266 s each on one H200.", "HSE06 relaxations and searches for lower states under strain, in the DFT code (256 atoms): 637 s on one H100.", "DD-r²SCAN relaxation and search for lower states of the perfect supercell, in the DFT code (256 atoms): 108 s on one H200.", "DD-r²SCAN relaxation and search for lower states, in the DFT code (256 atoms): 105 s on one H100.", "r²SCAN relaxation and search for lower states of the perfect supercell, in the DFT code (256 atoms): 252 s on 32 vCPUs (AMD EPYC).", "r²SCAN relaxation and search for lower states, in the DFT code (256 atoms): 426 s on 32 vCPUs (AMD EPYC 9755)."]}